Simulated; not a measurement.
{"title": "Diffusion of Cl through NbSi₂, as an interstitial", "series": ["Cl in silicides, between the sites", "Light impurities in NbSi₂, between the sites"], "method": "Plane-wave PAW DFT in VASP 6.6.1, in a neutral periodic cell of the ideal crystal, of fixed size, with no spin–orbit coupling. The supercells have no spin, though PBEsol tested the guest's main structures for a moment. The learned potentials PET-OMat-S 1.0 and PET-MAD-S 1.6 proposed structures and shaped the optimiser's steps, and give none of the values. r²SCAN relaxed them with quicker settings: a coarse 2×2×2 k-mesh, a smearing of 0.2 eV, a cutoff of 400 eV, and softer PAW datasets, some with fewer semicore shells. Those also gave the guest's force constants, by central differences with the host held still. Its final energies are single points at 500 eV, with the recommended or harder datasets, on a 5×4×4 mesh in the coarse mesh's density (Harris's energy), extrapolated from a smearing of 0.1 eV to none. For those each structure was given any symmetry that it had within 0.1 Å, and stretched to those datasets' lattice, which was relaxed at 800 eV. r²SCAN+rVV10, PBEsol and RPBE gave single points at those structures on the coarse mesh, stretched to each one's own lattice (for r²SCAN+rVV10 only to first order, by the pressure), and take r²SCAN's correction for the mesh and its force constants. Each relaxed its own gases and elements.", "search": "Between them the potentials found 39 forms and tried 209 paths. r²SCAN's runs on those that could matter numbered 116 for single points, 11 for relaxations and 21 for searches for saddles. Each new saddle that converged was followed down to its ends. Twenty random cases were searched again, harder and from another seed but with the same potentials. They gave no path that was over 0.02 eV (1%) lower. The guest may push out a host atom that stays near, but the crystal has no other defect. In a real film, grain boundaries are often much faster than the lattice.", "definitions": "A migration barrier is the highest saddle of the lowest path found on which the guest can travel without end in those directions, over its lowest form. Directions are on the conventional cell's three axes. The diffusivity is a lone interstitial's, from harmonic transition-state theory for each hop found, summed over the crystal's network of them. It counts only the guest's own vibrations, and leaves out the host's, tunnelling, recrossing, expansion, melting and changes of phase. The theory fails where a barrier is under a few kT, and an error of 0.1 eV is 0.75 decades at 400 °C. The activation energy and D₀ are those of the tangent to ln D against 1/kT. The permeability is the interstitials' steady flux times a film's thickness, with 1 bar of each named gas on one side and no guest on the other. It assumes a dilute solution, surfaces in equilibrium with the gases, and that no compound of the guest forms, so under a reactive gas it's only a coefficient, to be scaled down to the guest's real activity. A relaxation volume is the defect's swelling of the crystal at a fixed shape: the rise in the cell's pressure times its volume, over the bulk modulus for an even scaling of the perfect crystal. A free crystal's can differ much where the crystal is anisotropic or its atoms shift under pressure, and a small one even in sign. The strain energy is roughly what the even swelling would release, and hasn't been taken off.", "known_errors": "We found no sound measurement for this sort of guest and host, so these values are unchecked. In tests, a still finer mesh moved barriers by up to 0.04 eV (3%) in eight cases, harder datasets at 600 eV by up to 0.01 eV (1%) in six, and a self-consistent density by as much in five. The fine mesh's own correction can be 0.2 eV (about 10%), so the path that the coarse one chose may not be quite the lowest. The cell's size wasn't tested. Relaxation volumes come from the coarse mesh, and were up to 12% off for five interstitials, and probably about 20% for copper's vacancy, though one doubtful test gave 50%. A hop that seemed to lie well under the highest had only one single point, which can miss its top.", "doubts": ["Some of these results are doubtful; see the notes after them."], "host": {"name": "NbSi₂", "structure": "CrSi₂ type", "space_group": "P6_222 (180)", "r²SCAN lattice constants, Å": [4.794, 4.794, 6.579], "r²SCAN bulk modulus, under a uniform stretch with no relaxation, GPa": 185, "supercell": "162 sites, about 13 Å or more from their images", "formation energy, eV per atom": {"r²SCAN": -0.53, "r²SCAN+rVV10": -0.56, "PBEsol": -0.66, "RPBE": -0.53}, "r²SCAN mean Bader charges, e": {"Nb": 0.88, "Si": -0.44}}, "traps": "In r²SCAN, the Nb vacancy binds this guest by 3.48 eV. In r²SCAN, the Si vacancy binds this guest by 5.55 eV. With vacancies in equilibrium, r²SCAN has at most about 10^-23 of the guests as interstitials at 400 °C. So a measured diffusivity would be that much lower, unless the guest moves faster with vacancies, which wasn't calculated. Such traps lower the effective diffusivity, but not the steady permeation by interstitials.", "values": {"migration barrier along [0 0 1], eV": {"static": {"r²SCAN": 0.87, "r²SCAN+rVV10": 0.85, "PBEsol": 0.61, "RPBE": 0.67}, "with zero-point energies": {"r²SCAN": 0.86, "r²SCAN+rVV10": 0.84, "PBEsol": 0.61, "RPBE": 0.66}}, "migration barrier in all three dimensions, eV": {"static": {"r²SCAN": 1.09, "r²SCAN+rVV10": 1.07, "PBEsol": 0.87, "RPBE": 0.89}, "with zero-point energies": {"r²SCAN": 1.08, "r²SCAN+rVV10": 1.07, "PBEsol": 0.86, "RPBE": 0.88}}, "agreement": "r²SCAN, r²SCAN+rVV10, PBEsol and RPBE put the lowest static barrier from 0.61 to 0.87 eV, a spread of 30% of r²SCAN's value.", "diffusivity in the fastest direction": {"direction, in r²SCAN at 400 °C": "along [0 0 1]", "log₁₀ D, with D in m²/s": {"100 °C": {"r²SCAN": -19.2, "r²SCAN+rVV10": -18.9, "PBEsol": -15.9, "RPBE": -16.6}, "400 °C": {"r²SCAN": -14.0, "r²SCAN+rVV10": -13.8, "PBEsol": -12.2, "RPBE": -12.5}, "800 °C": {"r²SCAN": -11.5, "r²SCAN+rVV10": -11.4, "PBEsol": -10.3, "RPBE": -10.6}}, "activation energy at 400 °C, eV": {"r²SCAN": 0.88, "r²SCAN+rVV10": 0.86, "PBEsol": 0.64, "RPBE": 0.7}, "log₁₀ D₀ at 400 °C, with D₀ in m²/s": {"r²SCAN": -7.4, "r²SCAN+rVV10": -7.4, "PBEsol": -7.4, "RPBE": -7.3}}, "diffusivity in the slowest direction": {"direction, in r²SCAN at 400 °C": "within the (0 0 1) plane", "log₁₀ D, with D in m²/s": {"100 °C": {"r²SCAN": -21.6, "r²SCAN+rVV10": -21.4, "PBEsol": -18.6, "RPBE": -18.9}, "400 °C": {"r²SCAN": -15.1, "r²SCAN+rVV10": -15.0, "PBEsol": -13.5, "RPBE": -13.6}, "800 °C": {"r²SCAN": -12.2, "r²SCAN+rVV10": -12.1, "PBEsol": -11.2, "RPBE": -11.3}}, "activation energy at 400 °C, eV": {"r²SCAN": 1.06, "r²SCAN+rVV10": 1.05, "PBEsol": 0.84, "RPBE": 0.86}, "log₁₀ D₀ at 400 °C, with D₀ in m²/s": {"r²SCAN": -7.1, "r²SCAN+rVV10": -7.1, "PBEsol": -7.2, "RPBE": -7.2}}, "log₁₀ of the permeability in the fastest direction, in atoms m⁻¹ s⁻¹": {"under Cl₂": {"100 °C": {"r²SCAN": -67.8, "r²SCAN+rVV10": -66.0, "PBEsol": -64.3, "RPBE": -70.1}, "400 °C": {"r²SCAN": -30.0, "r²SCAN+rVV10": -28.9, "PBEsol": -28.0, "RPBE": -31.2}, "800 °C": {"r²SCAN": -12.3, "r²SCAN+rVV10": -11.7, "PBEsol": -11.0, "RPBE": -13.1}}, "under HCl and H₂": {"100 °C": {"r²SCAN": -81.1, "r²SCAN+rVV10": -79.2, "PBEsol": -77.1, "RPBE": -82.6}, "400 °C": {"r²SCAN": -37.5, "r²SCAN+rVV10": -36.5, "PBEsol": -35.3, "RPBE": -38.3}, "800 °C": {"r²SCAN": -17.2, "r²SCAN+rVV10": -16.5, "PBEsol": -15.8, "RPBE": -17.7}}}}, "the lowest form, in r²SCAN": {"form": "The guest is on a site of Si, 0.03 Å from its centre. Site with no atom of its own within 0.7 Å: Si (2.8 Å from the guest). An atom of Si (3.0 Å from the guest) lies off the sites, or shares one. An atom of Si (3.8 Å from the guest) lies off the sites, or shares one.", "guest's nearest atoms' distances, Å": {"Nb": [2.61, 2.62, 2.74, 2.75, 2.91], "Si": [2.81, 2.83, 2.84, 2.95, 3.04, 3.19, 3.19, 3.39]}, "guest's Bader charge, e": -0.75, "guest's Bader volume, Å³": 16.5, "quanta of the guest's vibrations, meV": [24, 27, 32], "relaxation volume, Å³": 21.7, "strain energy of the fixed cell, eV": 0.11, "atoms around the guest (x y z from it, Å)": "Nb 0.06 1.35 -2.24; Nb 1.26 -0.74 2.17; Nb 0.05 -2.74 -0.02; Nb -2.39 1.36 -0.02; Si -1.30 0.72 2.39; Si -0.01 -1.50 -2.40; Si -2.45 -1.44 -0.01; Nb 2.55 1.41 -0.03; Si 2.61 -1.37 -0.01; Si -0.47 2.98 -0.37; Si -2.29 -0.05 -2.21; Si -1.15 -2.02 2.18; Si 2.56 -0.04 -2.22; Si 1.62 1.74 2.51"}, "the highest saddle for travel along [0 0 1], in r²SCAN": {"on a hop in which": "an atom of Si moves 1.28 Å", "form": "The guest is on a site of Si, 0.51 Å from its centre. Site with no atom of its own within 0.7 Å: Si (3.8 Å from the guest). An atom of Si (2.5 Å from the guest) lies off the sites, or shares one. An atom of Si (4.3 Å from the guest) lies off the sites, or shares one.", "guest's nearest atoms' distances, Å": {"Si": [2.49, 2.49, 2.62, 2.86, 3.02, 3.17], "Nb": [2.49, 2.57, 2.66, 3.12]}, "guest's Bader charge, e": -0.85, "guest's Bader volume, Å³": 15.4, "quanta of the guest's vibrations, meV": [27, 33, 36], "relaxation volume, Å³": 21.2, "strain energy of the fixed cell, eV": 0.11, "atoms around the guest (x y z from it, Å)": "Si 0.44 -1.72 -1.74; Si 0.23 1.41 2.04; Nb 0.27 -1.65 1.84; Nb 0.27 2.52 -0.40; Si -2.27 1.25 -0.40; Nb -2.09 -1.60 -0.39; Si -2.17 -0.22 1.85; Si 2.79 1.08 -0.43; Nb 1.52 0.47 -2.68; Si -1.15 -0.71 -2.87; Nb 2.76 -1.70 -0.45; Si 2.75 -0.24 1.78; Si -0.92 1.82 -2.59; Si 0.38 -3.29 -0.17"}, "path": {"about": "These hops can be repeated without end, with any steps between forms that differ by under 0.35 Å, which are taken to have no barrier and aren't listed. Energies here are r²SCAN's with the quicker settings, which can be 0.1 eV or more off, over form A, which is the lowest. A form with no energy wasn't fully relaxed in DFT, and its shape may be a learned potential's.", "forms": {"A": {"energy, eV": 0.0, "form": "The guest is on a site of Si, 0.03 Å from its centre. Site with no atom of its own within 0.7 Å: Si (2.8 Å from the guest). An atom of Si (3.0 Å from the guest) lies off the sites, or shares one. An atom of Si (3.8 Å from the guest) lies off the sites, or shares one.", "guest's nearest atoms' distances, Å": {"Nb": [2.61, 2.62, 2.74, 2.75, 2.91], "Si": [2.81, 2.83, 2.84, 2.95, 3.04, 3.19, 3.19, 3.39]}}, "B": {"energy, eV": null, "form": "The guest is on a site of Si, 0.1 Å from its centre. Site with no atom of its own within 0.7 Å: Si (2.8 Å from the guest). An atom of Si (3.1 Å from the guest) lies off the sites, or shares one. An atom of Si (3.6 Å from the guest) lies off the sites, or shares one.", "guest's nearest atoms' distances, Å": {"Nb": [2.58, 2.63, 2.7, 2.74, 3.06], "Si": [2.76, 2.78, 2.83, 3.01, 3.11, 3.13, 3.16]}}, "C": {"energy, eV": null, "form": "The guest is on a site of Si, 0.11 Å from its centre. An atom of Si (3.8 Å from the guest) lies off the sites, or shares one.", "guest's nearest atoms' distances, Å": {"Nb": [2.61, 2.62, 2.65, 2.73, 3.1], "Si": [2.72, 2.72, 2.74, 2.97, 3.02, 3.1, 3.12]}}, "D": {"energy, eV": null, "form": "The guest is on a site of Si, 0.12 Å from its centre. An atom of Si (4.3 Å from the guest) lies off the sites, or shares one.", "guest's nearest atoms' distances, Å": {"Nb": [2.54, 2.64, 2.71, 2.72, 2.83], "Si": [2.8, 2.85, 2.85, 2.92, 2.94, 2.98, 3.21, 3.31]}}, "E": {"energy, eV": 0.61, "form": "The guest is on a site of Si, 0.06 Å from its centre. An atom of Si (4.3 Å from the guest) lies off the sites, or shares one.", "guest's nearest atoms' distances, Å": {"Nb": [2.55, 2.63, 2.68, 2.72, 2.93], "Si": [2.79, 2.83, 2.88, 2.94, 2.96, 3.0, 3.15]}}, "F": {"energy, eV": 0.16, "form": "The guest is on a site of Si, 0.13 Å from its centre. Site with no atom of its own within 0.7 Å: Si (2.5 Å from the guest). An atom of Si (3.2 Å from the guest) lies off the sites, or shares one. An atom of Si (3.2 Å from the guest) lies off the sites, or shares one.", "guest's nearest atoms' distances, Å": {"Nb": [2.63, 2.63, 2.65, 2.65, 3.05], "Si": [2.77, 2.77, 2.99, 2.99, 3.18, 3.18, 3.24, 3.24]}}, "G": {"energy, eV": 0.63, "form": "The guest is on a site of Si, 0.04 Å from its centre. An atom of Si (4.3 Å from the guest) lies off the sites, or shares one.", "guest's nearest atoms' distances, Å": {"Nb": [2.6, 2.62, 2.7, 2.7, 2.96], "Si": [2.78, 2.8, 2.81, 2.96, 2.99, 3.15, 3.15, 3.29]}}, "H": {"energy, eV": 0.67, "form": "The guest is on a site of Si, 0.29 Å from its centre. Site with no atom of its own within 0.7 Å: Si (3.6 Å from the guest). An atom of Si (2.9 Å from the guest) lies off the sites, or shares one. An atom of Si (4.4 Å from the guest) lies off the sites, or shares one.", "guest's nearest atoms' distances, Å": {"Nb": [2.54, 2.59, 2.72, 2.78, 3.13], "Si": [2.6, 2.68, 2.87, 2.96, 2.96, 3.0, 3.18, 3.2]}}, "I": {"energy, eV": null, "form": "The guest is on a site of Si, 0.64 Å from its centre. An atom of Si (2.2 Å from the guest) lies off the sites, or shares one.", "guest's nearest atoms' distances, Å": {"Si": [2.22, 2.43, 2.59, 2.79], "Nb": [2.47, 2.53, 2.69]}}, "J": {"energy, eV": null, "form": "The guest lies 0.89 Å from the nearest site, which is one of Si. Site with no atom of its own within 0.7 Å: Si (0.9 Å from the guest). An atom of Si (2.2 Å from the guest) lies off the sites, or shares one.", "guest's nearest atoms' distances, Å": {"Si": [2.19, 2.29, 2.63, 2.82], "Nb": [2.4, 2.48]}}, "K": {"energy, eV": 0.37, "form": "The guest lies 1.28 Å from the nearest site, which is one of Si. Sites with no atom of their own within 0.7 Å: Si (1.3 Å from the guest), Si (1.3 Å from the guest). An atom of Si (2.2 Å from the guest) lies off the sites, or shares one. An atom of Si (2.2 Å from the guest) lies off the sites, or shares one.", "guest's nearest atoms' distances, Å": {"Si": [2.24, 2.24, 2.79, 2.79, 2.87, 2.87], "Nb": [2.42, 2.42]}}}, "hops": [{"from": "A", "to": "B", "top, eV": null, "note": "No saddle was shown to join these forms. The path is a learned potential's or a straight one, which DFT checked only by single points."}, {"from": "C", "to": "D", "in which": "an atom of Si moves 1.68 Å and an atom of Si moves 1.59 Å", "top, eV": 0.83}, {"from": "E", "to": "F", "in which": "an atom of Si moves 1.62 Å and an atom of Si moves 1.52 Å", "top, eV": 0.63}, {"from": "F", "to": "E", "in which": "an atom of Si moves 1.62 Å and an atom of Si moves 1.52 Å", "top, eV": 0.63}, {"from": "D", "to": "C", "in which": "an atom of Si moves 1.68 Å and an atom of Si moves 1.59 Å", "top, eV": 0.83}, {"from": "B", "to": "A", "top, eV": null, "note": "No saddle was shown to join these forms. The path is a learned potential's or a straight one, which DFT checked only by single points."}, {"from": "A", "to": "G", "in which": "an atom of Si moves 1.26 Å and an atom of Si moves 1.14 Å", "top, eV": 0.65}, {"from": "G", "to": "H", "in which": "an atom of Si moves 0.82 Å", "top, eV": 0.7}, {"from": "H", "to": "I", "in which": "an atom of Si moves 1.28 Å", "top, eV": 0.81}, {"from": "I", "to": "J", "top, eV": null, "note": "No saddle was shown to join these forms. The path is a learned potential's or a straight one, which DFT checked only by single points."}, {"from": "J", "to": "K", "top, eV": null, "note": "No saddle was shown to join these forms. The path is a learned potential's or a straight one, which DFT checked only by single points."}, {"from": "K", "to": "J", "top, eV": null, "note": "No saddle was shown to join these forms. The path is a learned potential's or a straight one, which DFT checked only by single points."}, {"from": "J", "to": "I", "top, eV": null, "note": "No saddle was shown to join these forms. The path is a learned potential's or a straight one, which DFT checked only by single points."}, {"from": "I", "to": "H", "in which": "an atom of Si moves 1.28 Å", "top, eV": 0.81}, {"from": "H", "to": "G", "in which": "an atom of Si moves 0.82 Å", "top, eV": 0.7}, {"from": "G", "to": "A", "in which": "an atom of Si moves 1.26 Å and an atom of Si moves 1.14 Å", "top, eV": 0.65}]}, "notes_on_the_results": {"doubts": ["In the lowest interstitial at least one of the host's atoms has left its own site, which may take a high barrier. The values assume that such an atom stays near, though it may go off altogether and leave the guest with a vacancy.", "The hop that limits travel in all three dimensions has no final energy, so that barrier is rougher.", "At a limiting saddle it's mostly the host's atoms that move, so its prefactor assumes a quantum of 20 meV for them.", "The barrier of a further direction rests on a hop that DFT checked only by single points, as no descent from a saddle confirmed it. No path was found without that hop."]}, "run_times": ["a perfect crystal, relaxed in r²SCAN in VASP, 4 runs (1 to 9 atoms): 56 to 686 s each on 32 vCPUs (AMD EPYC, Intel Xeon).", "a perfect crystal, relaxed in PBEsol in VASP, 3 runs (1 to 9 atoms): 35 to 513 s each on 32 vCPUs (AMD EPYC).", "a perfect crystal, relaxed in RPBE in VASP, 3 runs (1 to 9 atoms): 33 to 371 s each on 32 vCPUs (AMD EPYC, Intel Xeon).", "a perfect crystal, relaxed in r²SCAN+rVV10 in VASP, 3 runs (1 to 9 atoms): 77 to 641 s each on 32 vCPUs (AMD EPYC).", "a reference gas, relaxed in r²SCAN in VASP, with its vibrations, 3 runs (2 atoms): 197 to 272 s each on 16 vCPUs (AMD EPYC).", "a reference gas, relaxed in PBEsol in VASP, with its vibrations, 3 runs (2 atoms): 118 to 195 s each on 16 vCPUs (AMD EPYC).", "a reference gas, relaxed in RPBE in VASP, with its vibrations, 3 runs (2 atoms): 90 to 118 s each on 16 vCPUs (AMD EPYC).", "a reference gas, relaxed in r²SCAN+rVV10 in VASP, with its vibrations, 3 runs (2 atoms): 550 to 918 s each on 16 vCPUs (AMD EPYC).", "single points in r²SCAN and r²SCAN+rVV10 in VASP, with Bader charges by critic2, and r²SCAN's levels on the fine mesh, 8 runs (162 to 163 atoms): 4,396 to 17,531 s each on 32 vCPUs (AMD EPYC, Intel Xeon).", "a PBEsol single point in VASP, on the coarse mesh, 8 runs (162 to 163 atoms): 1,139 to 1,943 s each on 16 vCPUs (AMD EPYC, Intel Xeon).", "a RPBE single point in VASP, on the coarse mesh, 8 runs (162 to 163 atoms): 1,208 to 2,029 s each on 16 vCPUs (AMD EPYC, Intel Xeon).", "a search for forms and paths with the learned potential PET-OMat-S 1.0, which only proposes structures (163 atoms): 1,249 s on 8 vCPUs (Intel Xeon).", "a search for forms and paths with the learned potential PET-MAD-S 1.6, which only proposes structures (163 atoms): 2,138 s on 8 vCPUs (AMD EPYC).", "the choice of the next runs, with any further paths from the learned potential PET-OMat-S 1.0, 22 runs: 2 to 327 s each on 4 vCPUs (AMD EPYC, Intel Xeon).", "a r²SCAN single point in VASP, to screen a proposed structure, 116 runs (163 atoms): 888 to 5,121 s each on 16 vCPUs (AMD EPYC, Intel Xeon).", "a r²SCAN relaxation in VASP, with the guest's force constants, 11 runs (163 atoms): 3,033 to 13,275 s each on 32 vCPUs (AMD EPYC, Intel Xeon).", "a r²SCAN search for a saddle in VASP, with the guest's force constants and a descent to its ends, 19 runs (163 atoms): 3,509 to 25,901 s each on 32 vCPUs (AMD EPYC, Intel Xeon).", "a r²SCAN search for a saddle in VASP, from an elastic band, with the guest's force constants and a descent to its ends, 2 runs (163 atoms): 8,441 to 13,760 s each on 32 vCPUs (AMD EPYC, Intel Xeon).", "PBEsol single points in VASP, with and without spin, 2 runs (163 atoms): 3,364 to 4,127 s each on 16 vCPUs (AMD EPYC, Intel Xeon)."]}